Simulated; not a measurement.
{"property": "local vibrational modes of a defect", "host": "SiGe, ordered as zinc blende (the real alloy is random)", "formula": "SiGe", "defect": "B on a site of Ge paired with a vacancy of Si", "symbol": "B_Ge–v_Si", "charge": "0", "space_group_of_the_host": "F-43m", "series": ["Local modes of B on a site of Ge paired with another defect, in SiGe, ordered as zinc blende (the real alloy is random)", "Local modes of B_Ge–v_Si in SiGe, ordered as zinc blende (the real alloy is random), by charge", "Local modes of B_Ge–v_Si(0) across hosts"], "method": "Every value is calculated by DFT, and not measured, in the plane-wave PAW program VASP 6.6.1, and is in the meta-GGA r²SCAN unless it's under another method's name. The cell has 64 sites, on the lattice of r²SCAN in our DFT code, with a shifted 2×2×2 k-mesh, a cutoff of 500 eV and the PAW files B_GW, Ge_d and Si. Each run began with a rough one in PBEsol. The form and spin that it starts from were the lowest at this charge in HSE06, in a search of many sites, shapes and spins in our DFT code, on an earlier build, in which this charge is stable for some Fermi levels. That leaves out states whose carrier spreads into the host's bands. Such a search misses a lower form in about 4% of cases. r²SCAN relaxed that start, and moved the light atom (B#1) by ±0.02 Å along three axes. The other force constants began as the perfect supercell's in r²SCAN, with guessed springs for new bonds. Those that a local mode needs were then calculated, by further moves along it, until at least 95% of it lay along calculated moves. That analysis is by our own code. To compare methods, the GGAs PBEsol and RPBE were each set to relax the defect in that cell, and to move it there along the highest of those modes, up to three (only the highest of a degenerate set), allowing for a small change in their shape. All keep that one lattice. Each method's own would change its values. There is no dispersion term, spin–orbit coupling, temperature or zero-point expansion of the lattice.", "lab_check": "For modes of heavier atoms, r²SCAN passed a check against 45 measured lines in semiconductors, with none in an oxide. It found no mode for one. Its harmonic values of the rest were 2.0% off on average and 9% at worst, and its changes between defects in one host were 8% off, with the right sign in 269 of the 270 that were over 3%. HSE06 was about 2% off, and PBEsol and RPBE 3 to 4% too low. Over both H and heavier atoms, 45 isotope shifts were 4.6% off. Most of the measured lines were read in abstracts, reviews and tables, and no mode in a gap of the host's bands was among them.", "known_error": "No larger cell was tried in this host. In silicon, a cell of this size with this k-mesh mostly gave wavenumbers up to 3% lower than one of 216 sites, and another structure for H beside Pt or Ag. Harder PAW files at 950 eV changed 115 defects' modes by 0.5% on average and 7% at most. Moving every atom changed three defects' by at most 0.2%. A mode near a band's edge can count as local in one cell and not in another, and one can be missed if it's weakly localised, above all in a gap, or if it lies mostly on a displaced neighbour. Under 1,000 cm⁻¹ HSE06's values, which come from its forces, are now and then rough. ", "definitions": "A local mode here lies outside the perfect crystal's phonon bands (over 1% above their top, or in a gap and 2.5% clear of them), and has at least 30% of its kinetic energy on the light atoms and their neighbours. The defect's other atoms may have modes of their own, which are given apart, and only where they were calculated and lie over 2% above the bands. The point group is that of the atoms within about 3 Å of the defect, to 0.05 Å. Modes that it makes degenerate are given as one, at their mean, since the cell's shape and its k-points can split them, and can lower the point group too. Wavenumbers are harmonic unless they're called anharmonic, and are for each element's commonest isotope. Whether a mode shows in infrared absorption or Raman scattering isn't calculated. A light atom's force constants and own wavenumbers are with every other atom held, along its three principal axes, and aren't lines of a spectrum. Its quartiles are those of the wavenumbers among which its kinetic energy along that axis is shared once all atoms move. Inside the host's bands these are rough, since they rest mostly on the perfect crystal's force constants, and are no sharp lines. A small v is a vacancy.", "notes": ["The perfect host's force constants were calculated with the PAW file Ge_d_GW in place of Ge_d.", "Its unpaired electrons lie otherwise than in the search.", "In r²SCAN an empty level lies only 0.15 eV above a filled one of the same spin, which can soften its modes too much.", "In a cell of 64 sites with one k-point its structure, its electrons or its highest mode changed, so the methods aren't compared there, and HSE06 wasn't run.", "Its values may then still depend on the cell's size and the k-points."], "structure_in_r²SCAN": {"shape": "One B lies 0.53 Å from a 4-fold site of Ge, with 3 Si at 2.03 Å. A 4-fold site of Si is empty, 2.93 Å from the B.", "point_group": "C3v", "atoms_Å": {"B#1": "0.000 0.000 0.000", "Si#2": "-0.963 0.961 -1.507", "Si#3": "1.507 0.961 0.962", "Si#4": "-0.961 -1.507 0.961", "Ge#5": "3.009 2.411 -0.299", "Ge#6": "-2.457 2.455 -0.293", "Ge#7": "-2.413 -3.010 -0.299", "Ge#8": "-2.413 -0.300 -3.009", "Ge#9": "3.009 -0.300 2.412", "Ge#10": "-2.457 -0.294 2.456"}, "largest_force_left_eV/Å": 0.007}, "electrons_in_r²SCAN": {"net_spin_μB": 1, "moments_in_the_atoms'_spheres_μB": {"B#1": 0.1}, "least_gap_within_one_spin_at_the_k_point_eV": 0.15, "energies_of_other_net_spins_above_it_unrelaxed_eV": {"3 μB": 0.69}}, "top_of_the_host's_phonon_bands_in_r²SCAN": "416 cm⁻¹, from the force constants of a perfect cell of 216 sites.", "local_modes": [{"r²SCAN_wavenumber_cm⁻¹": 682, "degeneracy": 2, "split_in_this_cell_into_cm⁻¹": [682, 681], "lies": "64% above the host's phonon bands", "shares_of_its_kinetic_energy": {"B#1": 0.8, "Si#2": 0.07, "Si#3": 0.07, "Si#4": 0.07}, "isotopes_in_r²SCAN": [{"change": "¹⁰B in place of ¹¹B at B#1", "wavenumber_cm⁻¹": 708, "shift_cm⁻¹": 26.5}], "by_method_cm⁻¹": {"r²SCAN": 682, "PBEsol": 689, "RPBE": 693}, "methods'_range_as_%_of_their_mean": 1.6}, {"r²SCAN_wavenumber_cm⁻¹": 283, "degeneracy": 1, "lies": "in the gap between the host's phonon bands, from 244 to 345 cm⁻¹", "shares_of_its_kinetic_energy": {"B#1": 0.41, "Si#2": 0.12, "Si#4": 0.11, "Si#3": 0.1, "Ge#6": 0.07, "Ge#10": 0.06}, "moves_for_a_longest_of_1": {"B#1": "-0.59 0.58 0.57", "Si#2": "-0.24 0.24 0.05", "Si#3": "-0.06 0.22 0.22", "Si#4": "-0.23 0.05 0.22", "Ge#6": "0.11 -0.11 -0.06", "Ge#10": "0.10 -0.05 -0.10"}, "direction_of_B#1's_move": "1° from a ⟨111⟩ direction", "isotopes_in_r²SCAN": [{"change": "¹⁰B in place of ¹¹B at B#1", "wavenumber_cm⁻¹": 288, "shift_cm⁻¹": 5.1}], "by_method_cm⁻¹": {"r²SCAN": 283, "PBEsol": 269, "RPBE": 275}, "methods'_range_as_%_of_their_mean": 5.0}, {"r²SCAN_wavenumber_cm⁻¹": 274, "degeneracy": 2, "split_in_this_cell_into_cm⁻¹": [275, 274], "lies": "in the gap between the host's phonon bands, from 244 to 345 cm⁻¹", "shares_of_its_kinetic_energy": {"Si#3": 0.16, "Si#4": 0.16, "Si#2": 0.15, "B#1": 0.11, "Ge#9": 0.04, "Ge#5": 0.04, "Ge#8": 0.04, "Ge#7": 0.04, "Ge#10": 0.03, "Ge#6": 0.03}, "isotopes_in_r²SCAN": [{"change": "¹⁰B in place of ¹¹B at B#1", "wavenumber_cm⁻¹": 276, "shift_cm⁻¹": 1.4}], "by_method_cm⁻¹": {"r²SCAN": 275, "PBEsol": 265, "RPBE": 272}, "methods'_range_as_%_of_their_mean": 3.5}], "light_atoms_in_r²SCAN": [{"atom": "B#1", "neighbours_Å": {"Si#3": 2.03, "Si#2": 2.03, "Si#4": 2.03}, "principal_axes": [{"axis": "0.82 0.37 0.45", "force_constant_eV/Å²": 15.5, "own_wavenumber_cm⁻¹": 618, "quartiles_cm⁻¹": [680, 680, 680]}, {"axis": "-0.05 -0.73 0.68", "force_constant_eV/Å²": 15.5, "own_wavenumber_cm⁻¹": 618, "quartiles_cm⁻¹": [680, 680, 680]}, {"axis": "-0.58 0.58 0.58", "force_constant_eV/Å²": 4.7, "own_wavenumber_cm⁻¹": 341, "quartiles_cm⁻¹": [280, 370, 400]}]}], "bonds_by_method_Å": {"mean from B#1 to Si#3, Si#2 and Si#4": {"r²SCAN": 2.03, "PBEsol": 2.023, "RPBE": 2.021}}, "host_crystal": {"primitive_cell_Å": ["2.7734 -2.7734 0.0000", "-2.7734 0.0000 -2.7734", "2.7734 2.7734 0.0000"], "supercell_matrices": {"64 sites": [[2, 4, 2], [2, 0, 2], [2, 0, -2]]}}, "run_times": ["r²SCAN relaxation, force constants and local modes, in VASP, in the small cell, on a 2×2×2 k-mesh (63 atoms): 8,455 s on 32 vCPUs (Intel Xeon).", "r²SCAN relaxation and displacements, in VASP, in the small cell (63 atoms): 1,735 s on 16 vCPUs (AMD EPYC).", "PBEsol relaxation and displacements, in VASP, in the small cell, on a 2×2×2 k-mesh (63 atoms): 1,152 s on 32 vCPUs (Intel Xeon).", "RPBE relaxation and displacements, in VASP, in the small cell, on a 2×2×2 k-mesh (63 atoms): 2,159 s on 32 vCPUs (AMD EPYC).", "r²SCAN single point at another spin, in VASP, in the small cell, on a 2×2×2 k-mesh (63 atoms): 224 s on 32 vCPUs (AMD EPYC)."]}